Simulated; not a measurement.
{"title": "Ordered monolayers of R–CH=CH₂ (R = 11-aminoundecyl) on Ge(100)-(2×1), with one H on each dimer atom", "method": "Plane-wave PAW DFT in VASP 6.6.1, at 0 K with no vibrations. rev-vdW-DF2 relaxed the structures, and r²SCAN+rVV10, optB88-vdW and BEEF-vdW are single points on those. The three vdW-DFs use VASP's recommended PAW datasets at 500 eV, and r²SCAN+rVV10 harder ones at 600 eV. The single points have real-space projectors, a dipole correction and on a metal a finer mesh of k-points than the relaxations. Smearing is Gaussian, of 0.15 eV on a metal and otherwise 0.03, and energies are extrapolated to none. At each density, rigid molecules with extended chains were packed from random starts, the learned potential PET-MAD-S with D3 relaxed and varied the best of those, and DFT relaxed the lowest few. The free molecule is the lowest of up to four conformers, with its chain extended.", "known_errors": "This kind of calculation missed our marks against measured monolayers, each of which was compared at its measured density, or else at the one with the lowest energy per molecule. For 33 layers the change of work function was off by 0.5 to 0.6 eV (69 to 87%, by the functional), mostly too negative, which is about as poor as guessing one value. Only 8 of those were measured from a clean face, and there rev-vdW-DF2 was off by 0.4 eV (56%). The tilts of 22 were off by 23° (109%), mostly too large. The thicknesses of 13 were off by 18%, and the densities of 18 by 19%, both mostly too small. The energies are unchecked. A second, harder search of 55 random layers found a packing over 0.1 eV lower for 3 of them, by up to 0.3 eV (16%). It moved their changes of work function, which depend strongly on the packing, by about 0.14 eV (12%) on average, and by up to 1.6 eV. Finer k-points moved 16 layers' energies by at most 0.02 eV (0.3% on average). The layer is a perfect crystal with at most three molecules in its cell, on a flat face. So small a cell can space the heads unevenly, which overstates a layer's crowding. A real layer has disordered chains, domains and pinholes, and may rebuild the face, as thiolates do on Cu, Ag and Au by binding adatoms. The search started from the stated form of the head, with acidic protons free to move, so another form may be lower. No barrier to forming the layer, or to its falling apart, was calculated. The energies leave out the entropy that a gas loses on binding, and any solvent, so they don't by themselves say which density forms. ", "face": {"name": "Ge(100)-(2×1), with one H on each dimer atom", "made": "The slab was cut from the bulk crystal, with 7 atomic layers and an H-capped back. The lowest 2 layers and their H are held. It keeps the lattice constants of r²SCAN+rVV10, and was relaxed again in each layer's own cell."}, "molecule": {"formula": "C₁₃H₂₇N", "smiles": "C=CCCCCCCCCCCCN", "R": "11-aminoundecyl"}, "equation": "Ge–H* + R–CH=CH₂ → Ge–CH₂CH₂R*", "notation": "* marks what is on the face, and a negative energy is downhill from the clean face and the gas. A tilt is from the face's normal, and the thickness runs from the clean face's highest atom to each molecule's highest, both other than H, and is averaged over the cell's molecules. The change of work function is that of the vacuum level over the face, against that under the slab. It leaves out band bending.", "layers": [{"molecules_per_nm²": 3.13, "area_per_molecule_Å²": 32.0, "molecules_in_the_cell": 1, "k_points": "2×4", "energy_of_the_equation_per_molecule_eV": {"rev-vdW-DF2": -2.36, "r²SCAN+rVV10": -2.5, "optB88-vdW": -2.79, "BEEF-vdW": -1.92}, "energy_per_area_in_rev-vdW-DF2_eV_per_nm²": -7.4, "change_of_work_function_eV": {"rev-vdW-DF2": -1.31, "r²SCAN+rVV10": -1.31, "optB88-vdW": -1.32, "BEEF-vdW": -1.31}, "tilt_of_each_tail_degrees": [57], "thickness_Å": 10.4, "gauche_bonds_within_the_cell's_tails": 0, "each_molecule's_bonds_to_the_face_Å": ["C–Ge 2.00"], "packings_relaxed_with_the_potential": 80, "DFT's_other_packings_above_it_eV_per_molecule": [0.05, 0.19]}], "structure_of_one_layer": {"molecules_per_nm²": 3.13, "cell_Å": [[5.657, -5.657, 0.0], [2.828, 2.828, 0.0], [0.0, 0.0, 48.0]], "atoms_Å": ["Ge 2.83 0.00 1.94 held", "H 1.98 -0.85 1.01 held", "H 3.68 0.85 1.01 held", "Ge 5.66 -2.83 1.94 held", "H 4.81 -3.67 1.00 held", "H 6.50 -1.98 1.00 held", "Ge 4.24 -1.41 3.35 held", "Ge 1.41 1.41 3.35 held", "Ge 2.85 -2.85 4.79", "Ge 5.64 -5.64 4.80", "Ge 4.24 -4.24 6.32", "Ge 1.41 -1.42 6.17", "Ge 5.64 -2.81 7.81", "Ge 2.83 -0.01 7.57", "Ge 1.50 1.36 9.13", "Ge 4.16 -1.34 9.18", "Ge 0.55 -0.51 10.41", "H 3.03 2.70 11.87", "Ge 5.11 0.53 10.49", "C 5.34 -0.03 12.40", "C 6.12 -1.34 12.55", "C 6.06 -1.94 13.96", "C 6.88 -3.23 14.06", "C 6.82 -3.94 15.41", "C 7.67 -5.21 15.44", "C 7.65 -5.94 16.79", "C 8.52 -7.19 16.81", "C 8.52 -7.90 18.17", "C 9.42 -9.14 18.19", "C 9.46 -9.85 19.55", "C 10.35 -11.10 19.53", "C 10.44 -11.80 20.88", "N 11.29 -13.00 20.77", "H 4.31 -0.13 12.79", "H 5.82 0.80 12.96", "H 5.73 -2.09 11.83", "H 7.17 -1.17 12.27", "H 6.43 -1.21 14.70", "H 5.01 -2.15 14.23", "H 7.94 -3.00 13.84", "H 6.56 -3.93 13.27", "H 5.77 -4.20 15.65", "H 7.15 -3.26 16.21", "H 7.33 -5.90 14.64", "H 8.72 -4.95 15.19", "H 7.99 -5.25 17.59", "H 6.61 -6.21 17.04", "H 8.18 -7.90 16.03", "H 9.56 -6.92 16.54", "H 7.49 -8.19 18.44", "H 8.85 -7.19 18.95", "H 10.44 -8.86 17.90", "H 9.06 -9.86 17.42", "H 8.43 -10.12 19.86", "H 9.83 -9.14 20.32", "H 11.37 -10.82 19.20", "H 9.96 -11.81 18.78", "H 10.81 -11.07 21.64", "H 9.44 -12.12 21.21", "H 11.41 -13.45 21.68", "H 12.23 -12.73 20.45"]}, "run_times": ["rev-vdW-DF2 relaxation of a molecule in VASP, with the learned potential PET-MAD-S choosing the steps, 4 runs (41 atoms): 281 to 380 s each on 32 vCPUs (AMD EPYC, Intel Xeon).", "single points of a molecule in VASP, in rev-vdW-DF2, optB88-vdW, BEEF-vdW (41 atoms): 623 s on 32 vCPUs (Intel Xeon).", "single points of a molecule in VASP, in r²SCAN+rVV10 (41 atoms): 408 s on 32 vCPUs (AMD EPYC).", "search over packings with the learned potential PET-MAD-S and D3 (61 atoms): 246 s on 16 vCPUs (AMD EPYC).", "rev-vdW-DF2 relaxation in VASP, with the learned potential PET-MAD-S choosing the steps, 3 runs (61 atoms): 748 to 981 s each on 32 vCPUs (AMD EPYC).", "rev-vdW-DF2 relaxation in VASP, with the learned potential PET-MAD-S choosing the steps, 2 runs (20 atoms): 458 to 537 s each on 16 vCPUs (AMD EPYC).", "single points in VASP, in rev-vdW-DF2, optB88-vdW, BEEF-vdW (61 atoms): 1,376 s on 32 vCPUs (AMD EPYC).", "single points in VASP, in r²SCAN+rVV10, 2 runs (20 to 61 atoms): 659 to 671 s each on 32 vCPUs (AMD EPYC, Intel Xeon).", "single points in VASP, in rev-vdW-DF2, with spin (61 atoms): 358 s on 32 vCPUs (AMD EPYC).", "single points in VASP, in rev-vdW-DF2, optB88-vdW, BEEF-vdW (20 atoms): 1,617 s on 16 vCPUs (Intel Xeon)."]}